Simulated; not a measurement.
{"series": "Adsorption of the monoaminosilanes on fluorinated monoclinic HfO₂(001), with 7.6 bridging F per nm²", "what_changes": "the amino group", "about": "These values are gathered from the members' own records, and the series may have further members that aren't given here. A pair of members is compared in the methods that have both. The methods disagree on it if two put it in opposite orders, each by more than any stated margin, and it's otherwise too close to tell if one is within that margin. Signs are counted likewise. A percentage is null where the mean size is within the margin. Agreement between methods doesn't show that they're right.", "quantities": [{"quantity": "adsorption energy, in eV", "methods_and_checks": ["Plane-wave PAW DFT, with one adsorbate in a periodic slab's cell. A learned potential proposed the poses, r²SCAN+rVV10 relaxed the best, and the other functionals took its lowest structure, which they relaxed again on metals and left as it was elsewhere, so another form may be lower in them. Each value is for the lowest structure found in which the adsorbate stays whole, counted from the clean slab and the free adsorbate, and is negative for binding. A member that reacted in every start, or in effect in its lowest structure, is missing. Reactions weren't searched for and no barrier was calculated, so a member with no remark on a lower product may be only metastable too. Members can also differ in their cell, as each one's coverage shows, and unlike surfaces in their slab's thickness and in how fully they're ended."], "members": [{"member": "SiH3(NMe2)", "note": "0.9 per nm²; N bonded to the surface's Hf at 2.41 Å; counted from a metastable form of the clean slab; the search also met a lower product of a reaction, at -1.36 eV in r²SCAN+rVV10; its class is unchecked against measurements", "r²SCAN+rVV10": -1.33, "rev-vdW-DF2": -1.11, "RPBE-D3": -1.04, "HSE06-D3": -1.35, "ωB97M-V": -1.43}, {"member": "SiH3(NiPr2)", "note": "0.9 per nm²; H bonded to the surface's Hf at 2.14 Å; counted from a metastable form of the clean slab; its class is unchecked against measurements", "r²SCAN+rVV10": -0.98, "rev-vdW-DF2": -0.8, "RPBE-D3": -0.84, "HSE06-D3": -1.09, "ωB97M-V": -1.02}, {"member": "SiH3(NSi2H6)", "note": "0.9 per nm²; H bonded to the surface's Hf at 2.24 Å; counted from a metastable form of the clean slab; the search also met a lower product of a reaction, at -1.29 eV in r²SCAN+rVV10; its class is unchecked against measurements", "r²SCAN+rVV10": -1.0, "rev-vdW-DF2": -0.81, "RPBE-D3": -0.77, "HSE06-D3": -1.15, "ωB97M-V": -1.05}], "agreement": {"margin": 0.05, "all methods": {"on_each_member's_sign": {"agree": 3, "disagree": 0}, "on_each_pair's_order": {"agree": 2, "disagree": 1}}, "rev-vdW-DF2 against r²SCAN+rVV10": {"on_each_member's_sign": {"agree": 3, "disagree": 0}, "on_each_pair's_order": {"agree": 2, "disagree": 0, "too_close_to_tell": 1}, "mean_difference": 0.197, "mean_absolute_difference_as_percent_of_the_mean_size": 17.8, "mean_absolute_difference_in_changes_between_members_as_percent_of_their_mean_size": 11.4}, "RPBE-D3 against r²SCAN+rVV10": {"on_each_member's_sign": {"agree": 3, "disagree": 0}, "on_each_pair's_order": {"agree": 2, "disagree": 0, "too_close_to_tell": 1}, "mean_difference": 0.22, "mean_absolute_difference_as_percent_of_the_mean_size": 19.9, "mean_absolute_difference_in_changes_between_members_as_percent_of_their_mean_size": 42.9}, "HSE06-D3 against r²SCAN+rVV10": {"on_each_member's_sign": {"agree": 3, "disagree": 0}, "on_each_pair's_order": {"agree": 2, "disagree": 0, "too_close_to_tell": 1}, "mean_difference": -0.0933, "mean_absolute_difference_as_percent_of_the_mean_size": 8.5, "mean_absolute_difference_in_changes_between_members_as_percent_of_their_mean_size": 37.1}, "ωB97M-V against r²SCAN+rVV10": {"on_each_member's_sign": {"agree": 3, "disagree": 0}, "on_each_pair's_order": {"agree": 2, "disagree": 0, "too_close_to_tell": 1}, "mean_difference": -0.0633, "mean_absolute_difference_as_percent_of_the_mean_size": 5.7, "mean_absolute_difference_in_changes_between_members_as_percent_of_their_mean_size": 17.1}}}]}